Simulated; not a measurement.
{"property": "segregation of a dopant, solute or vacancy to a planar fault", "host": "Nb", "host_structure": "bcc", "fault": "top of the slip by 1/2[1 -1 1] on (1 1 0)", "guest": "Mg on a site of Nb", "series": ["Guests on sites of Nb at the top of the slip by 1/2[1 -1 1] on (1 1 0) in bcc Nb"], "definition": "A segregation energy is that of the cell with the guest at a site, less that with it at the reference, 10.6 Å from the fault's middle. A negative one means that the fault binds the guest. The crystal has slipped by 0.50 of the vector, where its energy is highest, so a negative one lowers the barrier to slip.", "method": "r²SCAN, with plane waves and PAW, in a fixed periodic cell of 108 sites, in which the faults lie 21 Å apart and the guest 9.3 Å from its images. The learned potential PET-MAD, which knows no charge, relaxed 15 starts, with the guest or its neighbours pushed off each site. r²SCAN relaxed every atom, from each ideal site, keeping each start's symmetry, with each atomic plane's centre held sideways. The plane waves faded out smoothly about a cutoff of 330 eV, with Gaussian smearing of 0.2 eV, and energies are taken to zero width. It was relaxed on 4×3×1 k-points, and its energy is on 7×6×2 (generalised). The DFT code's search for lower electronic states ran on each final structure, on the coarser mesh, and included magnetic ones. PBEsol and RPBE repeated the main sites as single points on r²SCAN's structures, at 300 and 300 eV. The structures were scaled by 0.991 for PBEsol and 1.008 for RPBE, which brings the pure host to that functional's own volume. There is no spin–orbit coupling, and no vibration or temperature. Neighbours are listed out to 3.49 Å, or to 1.22 times the nearest one's distance if that is more.", "known_errors": "These segregation energies haven't been checked against measurements. Wider or longer cells, or denser k-meshes, moved the energies of ten substitutional solutes in nonmagnetic elemental metals by 0.005 eV (5%) on average, and at most by 0.02. Larger cells weren't tried in compounds. A search with three times the starts and no symmetry changed one of 13 cases drawn at random, none of them an interstitial, by over 0.01 eV. That was Ni in TiN, by 0.06, which can leave its site in several directions. A metal's expansion is an estimate, corrected by the finer mesh's stress and a guessed stiffness, and can differ by 0.05 Å from its relaxed structure's.", "segregation_energy_on_the_site_nearest_the_fault's_middle_eV": {"r2SCAN": -0.076, "PBEsol": -0.092, "RPBE": -0.08}, "agreement": "The methods agree on the sign. They span 0.016, or 19% of their mean size.", "sites": [{"height_ang": -1.25, "segregation_energy_eV": {"r2SCAN": -0.076, "PBEsol": -0.092, "RPBE": -0.08}, "r2SCAN": {"without_the_guest": {"neighbours_ang": "4 Nb at 2.861, 2 Nb at 2.868, 2 Nb at 2.882, 2 Nb at 3.304, 2 Nb at 3.310", "bader_charge_e": -0.02}, "neighbours_ang": "1 Nb at 2.887, 1 Nb at 2.895, 2 Nb at 2.928, 2 Nb at 2.938, 1 Nb at 2.953, 1 Nb at 2.974, 1 Nb at 3.210, 1 Nb at 3.232, 2 Nb at 3.272", "move_off_the_site_ang": 0.05, "bader_charge_e": 1.48, "segregation_on_the_coarser_mesh_eV": -0.079}}, {"height_ang": -3.6, "segregation_energy_eV": {"r2SCAN": 0.055, "PBEsol": 0.056, "RPBE": 0.054}, "r2SCAN": {"without_the_guest": {"neighbours_ang": "2 Nb at 2.846, 4 Nb at 2.861, 2 Nb at 2.868, 2 Nb at 3.291, 2 Nb at 3.304, 2 Nb at 3.310", "bader_charge_e": 0.02}, "neighbours_ang": "1 Nb at 2.908, 1 Nb at 2.915, 2 Nb at 2.922, 4 Nb at 2.928, 1 Nb at 3.263, 1 Nb at 3.278, 3 Nb at 3.285, 1 Nb at 3.288", "move_off_the_site_ang": 0.01, "bader_charge_e": 1.51, "segregation_on_the_coarser_mesh_eV": 0.054}}, {"height_ang": -5.91, "segregation_energy_eV": {"r2SCAN": 0.063}, "r2SCAN": {"without_the_guest": {"neighbours_ang": "2 Nb at 2.846, 6 Nb at 2.862, 2 Nb at 3.291, 4 Nb at 3.305", "bader_charge_e": 0.01}, "neighbours_ang": "5 Nb at 2.922, 3 Nb at 2.926, 2 Nb at 3.284, 2 Nb at 3.292, 2 Nb at 3.298", "move_off_the_site_ang": 0.02, "bader_charge_e": 1.5, "segregation_on_the_coarser_mesh_eV": 0.068}}, {"height_ang": -8.25, "segregation_energy_eV": {"r2SCAN": -0.006}, "r2SCAN": {"without_the_guest": {"neighbours_ang": "8 Nb at 2.862, 6 Nb at 3.305", "bader_charge_e": 0.0}, "neighbours_ang": "6 Nb at 2.932, 2 Nb at 2.936, 2 Nb at 3.284, 4 Nb at 3.295", "move_off_the_site_ang": 0.0, "bader_charge_e": 1.5, "segregation_on_the_coarser_mesh_eV": 0.0}}, {"height_ang": -10.59, "role": "the reference", "stands_at_eV": 0.0, "r2SCAN": {"without_the_guest": {"neighbours_ang": "8 Nb at 2.861, 6 Nb at 3.304", "bader_charge_e": 0.0}, "neighbours_ang": "4 Nb at 2.931, 4 Nb at 2.935, 6 Nb at 3.287", "move_off_the_site_ang": 0.0, "bader_charge_e": 1.5}}], "change_in_the_fault's_energy_for_each_percent_of_those_sites_mJ_per_m2": {"about": "It's an estimate for dilute guests spread at random, with no segregation. One part sums the energies on the 6 atomic planes of Nb nearest the fault, and is uncertain by about 0.7, from the reference alone. The other is from the fault's own stress, as each per cent changes the lattice by +0.031%, taken as alike along all axes.", "r2SCAN": 2.3, "its_parts": {"from_the_sites": 1.7, "from_the_lattice": 0.6}}, "relaxation_volume_at_the_reference_from_the_cell's_pressure_r2SCAN_ang3": 1.7, "clean_fault_r2SCAN": {"energy_mJ_per_m2": 670, "expansion_along_the_normal_ang": 0.15, "volume_for_each_site_ang3": 18.16}, "perfect_crystal_r2SCAN": {"space_group": "Im-3m (229)", "unstrained_cell_to_which_the_indices_refer": {"a_ang": 3.304, "b_ang": 3.304, "c_ang": 3.304, "alpha": 90.0, "beta": 90.0, "gamma": 90.0}, "bulk_modulus_at_fixed_shape_and_sites_GPa": 174}, "structures_r2SCAN": {"about": "The atoms are those nearest the guest, in Å from it, with z along the fault's normal.", "cell_ang": [[7.629, -5.395, 0.0], [1.907, 10.79, 0.0], [-1.431, 0.0, 21.181]], "at_a_height_of_-1.25_ang": ["Mg 0.000 0.000 0.000", "Nb -1.000 -1.338 -2.355", "Nb 0.998 1.369 -2.347", "Nb 1.448 0.071 2.542", "Nb -1.451 -0.022 2.543", "Nb 2.937 -0.063 0.047", "Nb -2.936 0.095 0.056", "Nb 0.945 -2.797 0.056", "Nb -0.944 2.819 0.070", "Nb -1.906 -2.583 0.037", "Nb 1.900 2.614 0.038", "Nb 1.907 -1.350 -2.288", "Nb -1.903 1.375 -2.281", "Nb -0.492 -2.686 2.566", "Nb 0.487 2.727 2.572", "Nb 2.362 -2.622 2.552", "Nb -2.375 2.649 2.559", "Nb 0.001 0.014 -4.618", "Nb -0.009 -4.024 -2.283", "Nb 0.005 4.058 -2.279", "Nb -3.839 -1.319 -2.314", "Nb 3.828 1.350 -2.319", "Nb -3.811 2.717 0.058", "Nb -3.338 -2.728 2.544", "Nb -4.305 0.021 2.558", "Nb 3.349 2.753 2.542", "Nb 0.476 -1.316 4.893", "Nb -0.487 1.350 4.896"], "at_the_reference": ["Mg 0.000 0.000 0.000", "Nb 0.979 1.374 -2.393", "Nb -0.979 -1.374 2.393", "Nb 0.983 1.376 2.397", "Nb -0.983 -1.376 -2.397", "Nb -0.969 2.771 -0.001", "Nb 2.935 0.000 -0.003", "Nb 0.969 -2.771 0.001", "Nb -2.935 0.000 0.003", "Nb 1.901 2.681 -0.002", "Nb -1.901 -2.681 0.002", "Nb -1.895 1.346 2.324", "Nb 1.895 -1.346 -2.324", "Nb -1.895 1.345 -2.327", "Nb 1.895 -1.345 2.327", "Nb 3.815 -2.697 0.000", "Nb -0.001 4.046 2.341", "Nb 0.000 4.043 -2.345", "Nb 3.816 1.343 2.342", "Nb -3.816 -1.343 -2.342", "Nb 0.000 -4.043 2.345", "Nb 0.001 -4.046 -2.341", "Nb 3.818 1.344 -2.344", "Nb -3.818 -1.344 2.344", "Nb 0.002 -0.001 -4.682", "Nb -0.002 0.001 4.682"]}, "run_times": ["r²SCAN relaxation of the perfect crystal, in the DFT code (1 atoms): 10 s on 8 vCPUs (AMD EPYC).", "r²SCAN single points of the perfect crystal, in the DFT code (9 atoms): 92 s on 8 vCPUs (AMD EPYC).", "r²SCAN relaxations and single points along a slip, in the DFT code (9 atoms): 544 s on 16 vCPUs (AMD EPYC).", "a search of a guest's sites and forms on the learned potential PET-MAD (108 atoms): 38 s on 16 vCPUs (AMD EPYC).", "r²SCAN runs of the wide cell without a guest, in the DFT code, 2 runs (108 atoms): 150 to 439 s each on 16 vCPUs (AMD EPYC).", "r²SCAN relaxation and single point of a guest at one site, in the DFT code, 5 runs (108 atoms): 902 to 2,173 s each on 16 vCPUs (AMD EPYC, AMD EPYC 9755, Intel Xeon).", "PBEsol search for the perfect crystal's volume, in the DFT code (1 atoms): 4 s on 8 vCPUs (AMD EPYC).", "PBEsol single points on r²SCAN's structures, in the DFT code, 3 runs (108 atoms): 516 to 703 s each on 16 vCPUs (Intel Xeon, Intel Xeon 6975P-C).", "RPBE search for the perfect crystal's volume, in the DFT code (1 atoms): 4 s on 8 vCPUs (AMD EPYC).", "RPBE single points on r²SCAN's structures, in the DFT code, 3 runs (108 atoms): 697 to 1,354 s each on 16 vCPUs (Intel Xeon)."]}